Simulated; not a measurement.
{"subject": "Diffusion of P along the (11-22)[1-100] symmetric tilt boundary of Ru (hcp)", "series": ["Solutes and the host's own atoms diffusing along the (11-22)[1-100] symmetric tilt boundary of Ru (hcp), in which the moving element changes", "Diffusion of P along grain boundaries of Ru (hcp), in which the boundary changes", "Diffusion of P along the (11-22)[1-100] symmetric tilt boundary of metals, in which the host changes"], "method": "Plane-wave PAW r²SCAN, at a cutoff of 450 eV, with no spin–orbit coupling, zero-point energy, tunnelling or entropy. The periodic cell has 176 sites and one defect, 10.1 Å from its images. Its size is fixed, as are the atoms at its second boundary, 12.7 Å away. The perfect crystal's cell has 96 sites, and meshes that are about as dense. A learned potential proposed the defect's forms and the hops between them, some of several atoms at once, within about 4.5 Å of the boundary. An optimiser of ours then relaxed on r²SCAN's forces the forms that might be lowest, and the forms and saddles of the lowest routes, aiming at 0.03 eV/Å, on 4 k-points and with a Gaussian smearing of 0.25 eV. Those runs had no spin. For some lesser hop it found only a path that stays under the route's top, and no saddle. Hops in which atoms pass from site to site in a ring round the cell were left out. Each relaxed hop was traced from end to end, in steps that move no atom by more than about 1 Å, so a short one may have no points but its ends and its top. No frequencies were calculated. Each energy is a single point on 25 k-points, with a search for lower electronic states, extrapolated from a smearing of 0.15 eV. There the program solves a few k-points and interpolates to the rest, and the search's trials take a coarser mesh. The other methods are such single points on r²SCAN's deciding structures, on 25 k-points, scaled to their own volume of Ru: PBEsol (360 eV, lengths × 0.9954) and RPBE (360 eV, lengths × 1.0116). Lengths, charges and moments are r²SCAN's. A route is a chain of hops that carries P on without end, at least partly along the named direction, and its migration barrier is its highest point over that defect's lowest form. A guest and its vacancy or extra atom travel together, within about half the cell's width, so routes on which they part are left out. Each activation energy counts from the lowest state in its own cell, so where the boundary binds the mover it can have a higher one than the crystal and still carry more. An activation energy adds the cost of forming that defect from the lowest state of P in the same cell, with the host's atoms taken from or given to the perfect crystal.", "known_errors": "In random cases without a gap, a second search, twice as hard and on another potential, changed the easiest direction's value by 0.03 eV on average (2% of the mean value), and by over 0.1 eV in 4 of 32, and the other direction's by 0.02 eV on average (1% of the mean value), and by over 0.1 eV in 3 of 32. In tests, mostly of metals' grain boundaries, a new search in a cell of about twice the area changed the easiest direction's value by 0.15 eV on average (8% of the mean value), and by over 0.1 eV in 7 of 12, and the other direction's by 0.13 eV on average (6% of the mean value), and by over 0.1 eV in 3 of 11. One ordered boundary or interface at 0 K isn't a real one, which is more disordered and has many routes.", "lab_check": "This sort missed its lab check, of activation energies in metals. Differences between guests in one metal were off by 0.41 eV, or 148% of their measured size. Differences between metals' self-diffusion were off by 0.50 eV, or 54% of their measured size. Most guests' measurements are of the triple product, which includes segregation, and were compared with the route's top over the guest in the perfect crystal. The median of three of our higher-energy boundaries stood for a polycrystal. Each was taken in its easiest direction, though a real polycrystal needs the harder ones too.", "clean_boundary": {"method": "r²SCAN", "crystal": "hcp", "disorientation_deg": 64.8, "energy_J_m2": 0.768, "excess_volume_A": 0.13, "work_of_separation_J_m2": 6.07, "roomiest_hole_radius_A": 2.03, "roomiest_hole_radius_in_the_bulk_A": 1.89, "repeat_in_coincidence_cells": 1, "found_by": "A search of 2,347 trials on interatomic potentials, ranked by the learned PET-MAD, varied the grains' slide, the boundary's number of atoms and its repeat, at the crystal's composition. r²SCAN relaxed the lowest candidates, and this is the lowest of those that ended soundly, or the simplest that ties with it."}, "in_the_perfect_crystal": [{"defect": "P on a site", "searched": {"PET-MAD": {"starts": 5, "forms": 1}, "r²SCAN": {"forms": 1}}, "forms": [{"form": "A", "P": {"neighbours_A": {"Ru": [2.63, 2.63, 2.63, 2.63, 2.63, 2.64, 2.71, 2.72, 2.72, 2.72, 2.73, 2.73]}, "next_atom_beyond_those_A": 3.78, "Voronoi_volume_A3": 13.5, "from_the_nearest_Ru_site_A": 0.01, "Bader_charge_e": -0.37}, "over_the_lowest_form_eV": {"r²SCAN": 0.0}}], "lowest_form_over_the_lowest_state_of_P_here_eV": {"r²SCAN": 0.0, "PBEsol": 0.0, "RPBE": 0.0}}, {"defect": "P in place of Ru, with one Ru vacancy", "searched": {"PET-MAD": {"starts": 40, "forms": 12, "paths": 40}, "r²SCAN": {"forms": 3, "paths": 2, "further_tops_looked_at": 1}}, "forms": [{"form": "A", "P": {"neighbours_A": {"Ru": [2.57, 2.57, 2.58, 2.58, 2.66, 2.69, 2.69, 2.72, 2.72, 2.81, 2.81]}, "next_atom_beyond_those_A": 3.72, "Voronoi_volume_A3": 14.6, "from_the_nearest_Ru_site_A": 0.11, "Bader_charge_e": -0.38}, "emptiest_Ru_site_before_it_was_emptied": {"neighbours_A": {"Ru": [2.64, 2.64, 2.64, 2.64, 2.64, 2.64, 2.7, 2.7, 2.7, 2.7, 2.7, 2.7]}, "next_atom_beyond_those_A": 3.78, "Voronoi_volume_A3": 13.5}, "nearest_atom_to_that_site_now_A": 2.54, "P_to_that_A": 2.54, "over_the_lowest_form_eV": {"r²SCAN": 0.0}}, {"form": "B", "P": {"neighbours_A": {"Ru": [2.31, 2.32, 2.32, 2.32]}, "next_atom_beyond_those_A": 3.02, "Voronoi_volume_A3": 16.4, "from_the_nearest_Ru_site_A": 1.31, "Bader_charge_e": -0.11}, "emptiest_Ru_site_before_it_was_emptied": {"neighbours_A": {"Ru": [2.64, 2.64, 2.64, 2.64, 2.64, 2.64, 2.7, 2.7, 2.7, 2.7, 2.7, 2.7]}, "next_atom_beyond_those_A": 3.78, "Voronoi_volume_A3": 13.5}, "nearest_atom_to_that_site_now_A": 1.33, "P_to_that_A": 1.33, "over_the_lowest_form_eV": {"r²SCAN": 0.08}}, {"form": "C", "P": {"neighbours_A": {"Ru": [2.57, 2.58, 2.59, 2.59, 2.59, 2.6, 2.69, 2.7, 2.75, 2.85, 2.86]}, "next_atom_beyond_those_A": 3.66, "Voronoi_volume_A3": 14.4, "from_the_nearest_Ru_site_A": 0.16, "Bader_charge_e": -0.39}, "emptiest_Ru_site_before_it_was_emptied": {"neighbours_A": {"Ru": [2.64, 2.64, 2.64, 2.64, 2.64, 2.64, 2.7, 2.7, 2.7, 2.7, 2.7, 2.7]}, "next_atom_beyond_those_A": 3.78, "Voronoi_volume_A3": 13.5}, "nearest_atom_to_that_site_now_A": 2.61, "P_to_that_A": 2.71, "over_the_lowest_form_eV": {"r²SCAN": 0.09}}], "lowest_form_over_the_lowest_state_of_P_here_eV": {"r²SCAN": 2.3, "PBEsol": 2.54, "RPBE": 2.17}, "main_hops": [{"hop": 1, "between_forms": ["A", "B"], "atoms_that_move_A": [["P", 1.21]], "P_at_the_top": {"neighbours_A": {"Ru": [2.35, 2.35, 2.35, 2.35]}, "next_atom_beyond_those_A": 2.86, "Voronoi_volume_A3": 16.2, "Bader_charge_e": -0.17}, "top_over_its_two_ends_eV": {"r²SCAN": [0.1, 0.02]}, "top_over_the_lowest_form_eV": {"r²SCAN": 0.1}}, {"hop": 2, "between_forms": ["A", "C"], "atoms_that_move_A": [["Ru", 2.57]], "Ru_at_the_top": {"neighbours_A": {"P": [2.25], "Ru": [2.42, 2.54, 2.72, 2.74, 2.82]}, "next_atom_beyond_those_A": 2.93, "Voronoi_volume_A3": 17.3, "Bader_charge_e": 0.05}, "top_over_its_two_ends_eV": {"r²SCAN": [1.32, 1.23]}, "top_over_the_lowest_form_eV": {"r²SCAN": 1.32}}], "lowest_route_in_any_direction": {"hops_in_a_repeat": 8, "repeat_A": 4.26, "highest_hop": 2, "migration_barrier_eV": {"r²SCAN": 1.32, "PBEsol": 1.42, "RPBE": 1.18}}}, {"defect": "P as an interstitial, or on a site beside an interstitial Ru atom", "searched": {"PET-MAD": {"starts": 87, "forms": 15, "paths": 246}, "r²SCAN": {"forms": 2, "paths": 1, "further_tops_looked_at": 11}}, "forms": [{"form": "A", "P": {"neighbours_A": {"Ru": [2.13, 2.13, 2.13, 2.13, 2.13, 2.13]}, "next_atom_beyond_those_A": 3.34, "Voronoi_volume_A3": 9.7, "from_the_nearest_Ru_site_A": 1.89, "Bader_charge_e": 0.13}, "over_the_lowest_form_eV": {"r²SCAN": 0.0}}], "lowest_form_over_the_lowest_state_of_P_here_eV": {"r²SCAN": 3.06, "PBEsol": 3.37, "RPBE": 2.77}, "main_hops": [{"hop": 1, "between_forms": ["A", "A"], "atoms_that_move_A": [["P", 2.71]], "P_at_the_top": {"neighbours_A": {"Ru": [2.04, 2.07, 2.07, 2.17]}, "next_atom_beyond_those_A": 2.85, "Voronoi_volume_A3": 11.5, "Bader_charge_e": 0.52}}], "lowest_route_in_any_direction": {"hops_in_a_repeat": 1, "repeat_A": 2.7, "highest_hop": 1}}], "at_the_boundary": [{"defect": "P on a site", "searched": {"PET-MAD": {"starts": 20, "forms": 4}, "r²SCAN": {"forms": 1}}, "forms": [{"form": "A", "P": {"height_A": 1.37, "neighbours_A": {"Ru": [2.45, 2.52, 2.55, 2.55, 2.56, 2.57, 2.64, 2.71, 2.78, 2.82, 2.93]}, "next_atom_beyond_those_A": 3.6, "Voronoi_volume_A3": 13.4, "from_the_nearest_Ru_site_A": 0.18, "Bader_charge_e": -0.35}, "over_the_lowest_form_eV": {"r²SCAN": 0.0}}], "lowest_form_over_the_lowest_state_of_P_here_eV": {"r²SCAN": 0.0, "PBEsol": 0.0, "RPBE": 0.0}}, {"defect": "P in place of Ru, with one Ru vacancy", "searched": {"PET-MAD": {"starts": 164, "forms": 136, "paths": 356}, "r²SCAN": {"forms": 12, "paths": 11, "further_tops_looked_at": 13}}, "forms": [{"form": "A", "P": {"height_A": 0.77, "neighbours_A": {"Ru": [2.31, 2.35, 2.38, 2.38, 2.61, 2.67, 2.75]}, "next_atom_beyond_those_A": 3.45, "Voronoi_volume_A3": 15.8, "from_the_nearest_Ru_site_A": 1.43, "Bader_charge_e": -0.23}, "emptiest_Ru_site_before_it_was_emptied": {"height_A": 1.25, "neighbours_A": {"Ru": [2.5, 2.61, 2.63, 2.65, 2.65, 2.67, 2.67, 2.67, 2.68, 2.75, 2.76]}, "next_atom_beyond_those_A": 3.64, "Voronoi_volume_A3": 13.8}, "nearest_atom_to_that_site_now_A": 1.45, "P_to_that_A": 1.45, "over_the_lowest_form_eV": {"r²SCAN": 0.0}}, {"form": "B", "P": {"height_A": 1.3, "neighbours_A": {"Ru": [2.57, 2.57, 2.6, 2.61, 2.62, 2.63, 2.67, 2.67, 2.67, 2.81]}, "next_atom_beyond_those_A": 3.63, "Voronoi_volume_A3": 15.2, "from_the_nearest_Ru_site_A": 0.06, "Bader_charge_e": -0.37}, "emptiest_Ru_site_before_it_was_emptied": {"height_A": 1.25, "neighbours_A": {"Ru": [2.5, 2.61, 2.63, 2.65, 2.65, 2.67, 2.67, 2.67, 2.68, 2.75, 2.76]}, "next_atom_beyond_those_A": 3.64, "Voronoi_volume_A3": 13.8}, "nearest_atom_to_that_site_now_A": 2.55, "P_to_that_A": 2.55, "over_the_lowest_form_eV": {"r²SCAN": 0.62}}, {"form": "C", "P": {"height_A": 1.36, "neighbours_A": {"Ru": [2.43, 2.53, 2.53, 2.54, 2.58, 2.58, 2.65, 2.72, 2.72, 2.81, 2.9]}, "next_atom_beyond_those_A": 3.6, "Voronoi_volume_A3": 13.3, "from_the_nearest_Ru_site_A": 0.13, "Bader_charge_e": -0.36}, "emptiest_Ru_site_before_it_was_emptied": {"height_A": 1.25, "neighbours_A": {"Ru": [2.5, 2.61, 2.63, 2.65, 2.65, 2.67, 2.67, 2.67, 2.68, 2.75, 2.76]}, "next_atom_beyond_those_A": 3.64, "Voronoi_volume_A3": 13.8}, "nearest_atom_to_that_site_now_A": 2.24, "P_to_that_A": 3.71, "over_the_lowest_form_eV": {"r²SCAN": 0.62}}, {"form": "D", "P": {"height_A": 0.01, "neighbours_A": {"Ru": [2.49, 2.61, 2.61, 2.66, 2.7, 2.71, 2.71, 2.73, 2.76, 2.82, 2.85]}, "next_atom_beyond_those_A": 3.65, "Voronoi_volume_A3": 14.8, "from_the_nearest_Ru_site_A": 0.19, "Bader_charge_e": -0.4}, "emptiest_Ru_site_before_it_was_emptied": {"height_A": 1.25, "neighbours_A": {"Ru": [2.5, 2.61, 2.63, 2.65, 2.65, 2.67, 2.67, 2.67, 2.68, 2.75, 2.76]}, "next_atom_beyond_those_A": 3.64, "Voronoi_volume_A3": 13.8}, "nearest_atom_to_that_site_now_A": 2.37, "P_to_that_A": 2.82, "over_the_lowest_form_eV": {"r²SCAN": 0.72}}, {"form": "E", "P": {"height_A": 1.36, "neighbours_A": {"Ru": [2.45, 2.46, 2.54, 2.54, 2.56, 2.57, 2.61, 2.8, 2.8, 3.02]}, "next_atom_beyond_those_A": 3.56, "Voronoi_volume_A3": 14.4, "from_the_nearest_Ru_site_A": 0.25, "Bader_charge_e": -0.36}, "emptiest_Ru_site_before_it_was_emptied": {"height_A": 0.0, "neighbours_A": {"Ru": [2.65, 2.65, 2.67, 2.67, 2.69, 2.69, 2.73, 2.73, 2.75, 2.75, 2.76, 2.76]}, "next_atom_beyond_those_A": 3.81, "Voronoi_volume_A3": 14.2}, "nearest_atom_to_that_site_now_A": 2.59, "P_to_that_A": 2.69, "over_the_lowest_form_eV": {"r²SCAN": 0.73}}, {"form": "F", "P": {"height_A": 0.06, "neighbours_A": {"Ru": [2.56, 2.58, 2.6, 2.61, 2.65, 2.67, 2.7, 2.71, 2.72, 2.9, 2.91]}, "next_atom_beyond_those_A": 3.67, "Voronoi_volume_A3": 14.7, "from_the_nearest_Ru_site_A": 0.21, "Bader_charge_e": -0.4}, "emptiest_Ru_site_before_it_was_emptied": {"height_A": 2.32, "neighbours_A": {"Ru": [2.61, 2.65, 2.65, 2.65, 2.66, 2.67, 2.68, 2.69, 2.71, 2.72, 2.73, 2.73]}, "next_atom_beyond_those_A": 3.73, "Voronoi_volume_A3": 13.6}, "nearest_atom_to_that_site_now_A": 2.57, "P_to_that_A": 2.84, "over_the_lowest_form_eV": {"r²SCAN": 1.1}}], "lowest_form_over_the_lowest_state_of_P_here_eV": {"r²SCAN": 1.58, "PBEsol": 1.87, "RPBE": 1.5}, "main_hops": [{"hop": 1, "between_forms": ["D", "E"], "atoms_that_move_A": [["P", 2.74]], "P_at_the_top": {"height_A": 0.86, "neighbours_A": {"Ru": [2.25, 2.26, 2.39, 2.41]}, "next_atom_beyond_those_A": 2.76, "Voronoi_volume_A3": 16.5, "Bader_charge_e": -0.18}, "top_over_its_two_ends_eV": {"r²SCAN": [0.33, 0.31]}, "top_over_the_lowest_form_eV": {"r²SCAN": 1.04}}, {"hop": 2, "between_forms": ["B", "C"], "atoms_that_move_A": [["P", 2.66], ["Ru", 2.55]], "P_at_the_top": {"height_A": 0.38, "neighbours_A": {"Ru": [2.2, 2.2, 2.24, 2.45, 2.49, 2.6, 2.65]}, "next_atom_beyond_those_A": 3.09, "Voronoi_volume_A3": 13.4, "Bader_charge_e": -0.12}, "top_over_its_two_ends_eV": {"r²SCAN": [1.11, 1.11]}, "top_over_the_lowest_form_eV": {"r²SCAN": 1.73}}, {"hop": 3, "between_forms": ["D", "F"], "atoms_that_move_A": [["Ru", 2.55]], "Ru_at_the_top": {"height_A": 1.34, "neighbours_A": {"P": [2.25], "Ru": [2.45, 2.53, 2.67, 2.89, 2.92, 2.94, 3.0]}, "next_atom_beyond_those_A": 3.35, "Voronoi_volume_A3": 17.2, "Bader_charge_e": 0.02}, "top_over_its_two_ends_eV": {"r²SCAN": [1.25, 0.86]}, "top_over_the_lowest_form_eV": {"r²SCAN": 1.96}}], "lowest_route_along_[1-100]": {"hops_in_a_repeat": 7, "repeat_A": {"[1-100]": 4.68, "[11-2-3]": 0.0}, "highest_hop": 3, "migration_barrier_eV": {"r²SCAN": 1.96, "PBEsol": 2.0, "RPBE": 1.79}}, "lowest_route_along_[11-2-3]": {"hops_in_a_repeat": 14, "repeat_A": {"[1-100]": 0.0, "[11-2-3]": 5.05}, "highest_hop": 2, "migration_barrier_eV": {"r²SCAN": 1.73, "PBEsol": 1.81, "RPBE": 1.57}}}, {"defect": "P as an interstitial, or on a site beside an interstitial Ru atom", "searched": {"PET-MAD": {"starts": 125, "forms": 30, "paths": 191}, "r²SCAN": {"forms": 2, "paths": 2, "further_tops_looked_at": 7}}, "forms": [{"form": "A", "P": {"height_A": 0.0, "neighbours_A": {"Ru": [2.18, 2.21, 2.21, 2.22, 2.26, 2.26, 2.59, 2.59]}, "next_atom_beyond_those_A": 3.03, "Voronoi_volume_A3": 10.1, "from_the_nearest_Ru_site_A": 1.91, "Bader_charge_e": -0.09}, "over_the_lowest_form_eV": {"r²SCAN": 0.0}}, {"form": "B", "P": {"height_A": 0.0, "neighbours_A": {"Ru": [2.16, 2.2, 2.34, 2.34, 2.51, 2.51]}, "next_atom_beyond_those_A": 3.02, "Voronoi_volume_A3": 12.6, "from_the_nearest_Ru_site_A": 0.66, "Bader_charge_e": -0.13}, "Ru_atom_farthest_off_a_site": {"height_A": 0.0, "neighbours_A": {"P": [2.16], "Ru": [2.29, 2.52, 2.53, 2.59, 2.59, 2.61, 2.61]}, "next_atom_beyond_those_A": 2.94, "Voronoi_volume_A3": 12.2, "from_the_nearest_Ru_site_A": 1.47}, "P_to_that_A": 2.16, "host_atoms_well_off_their_sites": 2, "over_the_lowest_form_eV": {"r²SCAN": 1.9}}], "lowest_form_over_the_lowest_state_of_P_here_eV": {"r²SCAN": 0.44, "PBEsol": 0.58, "RPBE": 0.34}, "main_hops": [{"hop": 1, "between_forms": ["A", "A"], "atoms_that_move_A": [["P", 3.13]], "P_at_the_top": {"height_A": 0.25, "neighbours_A": {"Ru": [2.08, 2.13, 2.14, 2.18, 2.24]}, "next_atom_beyond_those_A": 3.08, "Voronoi_volume_A3": 11.8, "Bader_charge_e": 0.19}, "top_over_its_two_ends_eV": {"r²SCAN": [2.32, 2.32]}, "top_over_the_lowest_form_eV": {"r²SCAN": 2.32}}, {"hop": 2, "between_forms": ["B", "A"], "atoms_that_move_A": [["P", 2.48], ["Ru", 1.68]], "P_at_the_top": {"height_A": 1.17, "neighbours_A": {"Ru": [2.07, 2.08, 2.11]}, "next_atom_beyond_those_A": 2.4, "Voronoi_volume_A3": 10.8, "Bader_charge_e": 0.15}, "top_over_its_two_ends_eV": {"r²SCAN": [0.98, 2.88]}, "top_over_the_lowest_form_eV": {"r²SCAN": 2.88}}], "lowest_route_along_[1-100]": {"hops_in_a_repeat": 3, "repeat_A": {"[1-100]": 4.68, "[11-2-3]": 5.05}, "highest_hop": 2, "migration_barrier_eV": {"r²SCAN": 2.88, "PBEsol": 3.04, "RPBE": 2.69}}, "lowest_route_along_[11-2-3]": {"hops_in_a_repeat": 2, "repeat_A": {"[1-100]": 0.0, "[11-2-3]": 5.05}, "highest_hop": 1, "migration_barrier_eV": {"r²SCAN": 2.32, "PBEsol": 2.47, "RPBE": 2.16}}}], "result": {"in the perfect crystal": {"carried_in_r²SCAN_by": "P in place of Ru, with one Ru vacancy", "activation_energy_eV": {"r²SCAN": 3.62, "PBEsol": 3.96, "RPBE": 3.35}}, "along [1-100]": {"carried_in_r²SCAN_by": "P as an interstitial, or on a site beside an interstitial Ru atom", "activation_energy_eV": {"r²SCAN": 3.32, "PBEsol": 3.62, "RPBE": 3.03}}, "along [11-2-3]": {"carried_in_r²SCAN_by": "P as an interstitial, or on a site beside an interstitial Ru atom", "activation_energy_eV": {"r²SCAN": 2.75, "PBEsol": 3.05, "RPBE": 2.5}}, "segregation_energy_eV_negative_if_bound": {"r²SCAN": -0.64, "PBEsol": -0.63, "RPBE": -0.61}, "easiest_top_over_the_lowest_state_in_the_perfect_crystal_eV": {"r²SCAN": 2.12, "PBEsol": 2.43, "RPBE": 1.9}, "easiest_direction_less_the_perfect_crystal_eV": {"r²SCAN": -0.87, "PBEsol": -0.91, "RPBE": -0.85}, "agreement": "The methods agree on the sign. In r²SCAN, PBEsol and RPBE the activation energy is lower along the boundary. They span 0.06 eV, or 7% of the largest.", "with_the_segregation_energy_counted": {"about": "That difference plus the segregation energy is the change in the activation energy of the flux of P, while it's dilute and in equilibrium with the perfect crystal. A strongly bound one soon fills its sites, and then gains less.", "easiest_direction_less_the_perfect_crystal_eV": {"r²SCAN": -1.5, "PBEsol": -1.53, "RPBE": -1.46}, "agreement": "The methods agree on the sign. In r²SCAN, PBEsol and RPBE that flux has a lower activation energy along the boundary. They span 0.07 eV, or 5% of the largest."}, "log10_rates": {"about": "The common logarithm of (kT/h) exp(−E/kT), per second, with that activation energy as E. The prefactor is assumed, and entropies and correlation are left out, so it may be off by a few powers of ten.", "at_100_C": {"easiest direction": {"r²SCAN": -24.3, "PBEsol": -28.3, "RPBE": -20.9, "spread": 7.4}, "perfect crystal": {"r²SCAN": -36.0, "PBEsol": -40.6, "RPBE": -32.4, "spread": 8.2}}, "at_400_C": {"easiest direction": {"r²SCAN": -7.4, "PBEsol": -9.7, "RPBE": -5.6, "spread": 4.1}, "perfect crystal": {"r²SCAN": -14.0, "PBEsol": -16.5, "RPBE": -11.9, "spread": 4.6}}}}, "structures": {"of": "P as an interstitial, or on a site beside an interstitial Ru atom, at the boundary, relaxed in r²SCAN", "cell_A": [[9.3673, 5.0477, 0.0], [0.0, 10.0955, 0.0], [0.0, 0.0, 25.3809]], "boundary_at_z_A": 12.69, "symbols": "Ru Ru Ru Ru Ru Ru Ru Ru Ru Ru Ru Ru Ru Ru Ru Ru Ru Ru Ru Ru Ru Ru Ru Ru Ru Ru Ru Ru Ru Ru Ru Ru Ru Ru Ru Ru Ru Ru Ru Ru Ru Ru Ru Ru Ru Ru Ru Ru Ru Ru Ru Ru Ru Ru Ru Ru Ru Ru Ru Ru Ru Ru Ru Ru Ru Ru Ru Ru Ru Ru Ru Ru Ru Ru Ru Ru Ru Ru Ru Ru Ru Ru Ru Ru Ru Ru Ru Ru Ru Ru Ru Ru Ru Ru Ru Ru Ru Ru Ru Ru Ru Ru Ru Ru Ru Ru Ru Ru Ru Ru Ru Ru Ru Ru Ru Ru Ru Ru Ru Ru Ru Ru Ru Ru Ru Ru Ru Ru Ru Ru Ru Ru Ru Ru Ru Ru Ru Ru Ru Ru Ru Ru Ru Ru Ru Ru Ru Ru Ru Ru Ru Ru Ru Ru Ru Ru Ru Ru Ru Ru Ru Ru Ru Ru Ru Ru Ru Ru Ru Ru Ru Ru Ru Ru Ru Ru P", "lowest_form_A": [[0.76, 2.33, 0.0], [1.58, 4.86, 0.0], [3.11, 3.06, 1.25], [3.92, 0.54, 1.25], [3.11, 3.06, 24.13], [3.92, 0.54, 24.13], [0.76, 7.38, 0.0], [1.58, 9.9, 0.0], [3.11, 8.11, 1.25], [3.92, 5.59, 1.25], [3.11, 8.11, 24.13], [3.92, 5.59, 24.13], [5.45, 7.38, 0.0], [6.26, 9.9, 0.0], [7.79, 8.11, 1.25], [8.6, 5.59, 1.25], [7.79, 8.11, 24.13], [8.6, 5.59, 24.13], [5.45, 12.43, 0.0], [6.26, 14.95, 0.0], [7.79, 13.16, 1.25], [8.6, 10.64, 1.25], [7.79, 13.16, 24.13], [8.6, 10.64, 24.13], [1.58, 1.25, 2.32], [0.76, 3.77, 2.32], [3.91, 1.97, 3.49], [3.12, 4.5, 3.5], [1.56, 2.69, 4.61], [0.78, 0.17, 4.61], [3.91, 3.43, 5.77], [3.12, 0.91, 5.76], [0.78, 1.62, 6.89], [1.56, 4.14, 6.89], [3.13, 2.36, 8.04], [3.9, 4.88, 8.06], [0.78, 3.08, 9.16], [1.57, 0.55, 9.16], [3.92, 1.26, 10.35], [3.1, 3.78, 10.34], [1.57, 1.98, 11.43], [0.74, 4.51, 11.41], [3.92, 2.69, 12.69], [3.09, 0.25, 12.69], [1.57, 1.98, 13.95], [0.74, 4.51, 13.97], [3.1, 3.78, 15.04], [3.92, 1.26, 15.03], [0.78, 3.08, 16.22], [1.57, 0.55, 16.22], [3.12, 2.36, 17.34], [3.9, 4.88, 17.32], [0.78, 1.62, 18.49], [1.56, 4.14, 18.5], [3.91, 3.43, 19.61], [3.12, 0.91, 19.61], [1.56, 2.69, 20.77], [0.78, 0.17, 20.77], [3.91, 1.97, 21.89], [3.12, 4.5, 21.88], [0.76, 3.77, 23.06], [1.58, 1.25, 23.06], [1.58, 6.3, 2.32], [0.76, 8.82, 2.32], [3.91, 7.02, 3.5], [3.12, 9.54, 3.5], [1.56, 7.74, 4.61], [0.78, 5.22, 4.61], [3.91, 8.48, 5.77], [3.12, 5.95, 5.77], [0.78, 6.66, 6.89], [1.57, 9.19, 6.89], [3.12, 7.41, 8.05], [3.9, 9.93, 8.04], [0.77, 8.13, 9.16], [1.57, 5.6, 9.17], [3.9, 6.34, 10.32], [3.09, 8.86, 10.33], [1.52, 7.03, 11.4], [0.76, 9.56, 11.43], [3.58, 7.85, 12.69], [2.95, 5.12, 12.69], [1.52, 7.03, 13.98], [0.75, 9.56, 13.95], [3.09, 8.86, 15.05], [3.9, 6.34, 15.06], [0.77, 8.13, 16.23], [1.57, 5.6, 16.21], [3.12, 7.41, 17.33], [3.9, 9.93, 17.34], [0.78, 6.66, 18.49], [1.56, 9.19, 18.5], [3.91, 8.48, 19.61], [3.12, 5.95, 19.61], [1.56, 7.74, 20.77], [0.78, 5.22, 20.77], [3.91, 7.02, 21.88], [3.12, 9.54, 21.88], [0.76, 8.82, 23.06], [1.58, 6.3, 23.06], [6.26, 6.3, 2.32], [5.45, 8.82, 2.32], [8.59, 7.02, 3.5], [7.8, 9.54, 3.5], [6.24, 7.74, 4.61], [5.47, 5.21, 4.61], [8.59, 8.48, 5.77], [7.81, 5.96, 5.77], [5.46, 6.67, 6.88], [6.25, 9.19, 6.88], [7.81, 7.4, 8.04], [8.59, 9.93, 8.04], [5.46, 8.13, 9.15], [6.25, 5.6, 9.14], [8.63, 6.32, 10.34], [7.82, 8.9, 10.32], [6.39, 7.06, 11.31], [5.45, 9.56, 11.44], [8.61, 7.75, 12.69], [7.81, 5.22, 12.69], [6.39, 7.06, 14.07], [5.45, 9.56, 13.94], [7.82, 8.9, 15.06], [8.63, 6.32, 15.04], [5.46, 8.13, 16.23], [6.25, 5.59, 16.24], [7.81, 7.4, 17.34], [8.59, 9.93, 17.34], [5.46, 6.67, 18.5], [6.25, 9.19, 18.5], [8.59, 8.48, 19.61], [7.81, 5.95, 19.61], [6.24, 7.74, 20.77], [5.47, 5.21, 20.77], [8.59, 7.02, 21.88], [7.8, 9.54, 21.88], [5.45, 8.82, 23.06], [6.26, 6.3, 23.06], [6.26, 11.34, 2.31], [5.45, 13.87, 2.32], [8.59, 12.07, 3.5], [7.8, 14.59, 3.5], [6.24, 12.79, 4.61], [5.47, 10.27, 4.61], [8.59, 13.52, 5.77], [7.8, 11.0, 5.76], [5.46, 11.71, 6.88], [6.25, 14.23, 6.88], [7.81, 12.45, 8.04], [8.59, 14.97, 8.04], [5.46, 13.15, 9.14], [6.24, 10.64, 9.16], [8.59, 11.38, 10.34], [7.79, 13.88, 10.34], [6.26, 12.05, 11.43], [5.5, 14.5, 11.36], [8.6, 12.8, 12.69], [7.81, 10.27, 12.69], [6.27, 12.05, 13.95], [5.5, 14.5, 14.02], [7.79, 13.88, 15.04], [8.59, 11.37, 15.04], [5.46, 13.15, 16.24], [6.24, 10.64, 16.22], [7.81, 12.45, 17.34], [8.59, 14.97, 17.34], [5.46, 11.71, 18.5], [6.25, 14.23, 18.5], [8.59, 13.52, 19.61], [7.8, 11.0, 19.62], [6.25, 12.79, 20.78], [5.46, 10.26, 20.77], [8.59, 12.07, 21.89], [7.8, 14.59, 21.88], [5.45, 13.87, 23.06], [6.26, 11.35, 23.06], [4.93, 6.14, 12.69]], "top_of_the_easiest_route_A": [[0.76, 2.33, 0.0], [1.58, 4.86, 0.0], [3.11, 3.06, 1.25], [3.92, 0.54, 1.25], [3.11, 3.06, 24.13], [3.92, 0.54, 24.13], [0.76, 7.38, 0.0], [1.58, 9.9, 0.0], [3.11, 8.11, 1.25], [3.92, 5.59, 1.25], [3.11, 8.11, 24.13], [3.92, 5.59, 24.13], [5.45, 7.38, 0.0], [6.26, 9.9, 0.0], [7.79, 8.11, 1.25], [8.6, 5.59, 1.25], [7.79, 8.11, 24.13], [8.6, 5.59, 24.13], [5.45, 12.43, 0.0], [6.26, 14.95, 0.0], [7.79, 13.16, 1.25], [8.6, 10.64, 1.25], [7.79, 13.16, 24.13], [8.6, 10.64, 24.13], [1.58, 1.25, 2.32], [0.76, 3.77, 2.32], [3.91, 1.98, 3.49], [3.12, 4.5, 3.49], [1.56, 2.7, 4.61], [0.79, 0.17, 4.61], [3.91, 3.45, 5.76], [3.13, 0.92, 5.76], [0.79, 1.63, 6.88], [1.56, 4.15, 6.87], [3.13, 2.38, 8.02], [3.91, 4.9, 8.05], [0.8, 3.11, 9.15], [1.59, 0.56, 9.15], [3.86, 1.36, 10.3], [3.1, 3.84, 10.38], [1.56, 2.01, 11.42], [0.74, 4.52, 11.44], [3.9, 2.74, 12.72], [3.06, 0.3, 12.68], [1.56, 1.98, 13.95], [0.74, 4.49, 13.95], [3.1, 3.79, 15.02], [3.89, 1.28, 15.05], [0.78, 3.07, 16.23], [1.56, 0.54, 16.23], [3.12, 2.35, 17.34], [3.9, 4.87, 17.33], [0.78, 1.61, 18.5], [1.56, 4.13, 18.5], [3.91, 3.42, 19.62], [3.12, 0.9, 19.62], [1.56, 2.69, 20.78], [0.78, 0.16, 20.77], [3.91, 1.97, 21.89], [3.12, 4.49, 21.89], [0.76, 3.77, 23.07], [1.58, 1.25, 23.07], [1.58, 6.3, 2.31], [0.76, 8.82, 2.32], [3.91, 7.02, 3.49], [3.12, 9.55, 3.5], [1.56, 7.74, 4.61], [0.78, 5.23, 4.61], [3.91, 8.49, 5.77], [3.12, 5.96, 5.77], [0.79, 6.68, 6.89], [1.57, 9.2, 6.89], [3.14, 7.42, 8.06], [3.92, 9.95, 8.03], [0.78, 8.14, 9.16], [1.57, 5.61, 9.17], [3.96, 6.36, 10.38], [3.1, 8.88, 10.31], [1.53, 7.0, 11.38], [0.8, 9.55, 11.43], [3.4, 7.92, 12.73], [3.07, 5.23, 12.69], [1.52, 6.96, 14.02], [0.78, 9.53, 13.96], [3.08, 8.85, 15.11], [3.92, 6.31, 15.03], [0.76, 8.1, 16.23], [1.56, 5.58, 16.22], [3.12, 7.4, 17.33], [3.91, 9.92, 17.36], [0.78, 6.65, 18.5], [1.56, 9.18, 18.5], [3.9, 8.47, 19.62], [3.12, 5.94, 19.62], [1.56, 7.73, 20.77], [0.78, 5.21, 20.78], [3.91, 7.01, 21.89], [3.12, 9.54, 21.89], [0.76, 8.82, 23.06], [1.58, 6.3, 23.07], [6.26, 6.3, 2.31], [5.45, 8.82, 2.32], [8.6, 7.02, 3.49], [7.81, 9.55, 3.5], [6.25, 7.74, 4.61], [5.47, 5.22, 4.6], [8.6, 8.48, 5.77], [7.81, 5.96, 5.76], [5.46, 6.68, 6.88], [6.25, 9.19, 6.89], [7.82, 7.41, 8.05], [8.6, 9.94, 8.04], [5.49, 8.14, 9.18], [6.22, 5.57, 9.08], [8.74, 6.35, 10.3], [7.8, 8.86, 10.34], [6.54, 6.63, 11.3], [5.44, 9.83, 11.28], [8.6, 7.7, 12.69], [7.88, 5.12, 12.78], [6.39, 6.89, 14.07], [5.44, 9.61, 14.05], [7.81, 8.85, 15.06], [8.64, 6.29, 15.05], [5.46, 8.1, 16.23], [6.23, 5.56, 16.26], [7.8, 7.39, 17.34], [8.59, 9.91, 17.34], [5.46, 6.66, 18.51], [6.24, 9.18, 18.5], [8.59, 8.46, 19.62], [7.8, 5.94, 19.62], [6.24, 7.73, 20.78], [5.46, 5.21, 20.78], [8.59, 7.01, 21.89], [7.8, 9.54, 21.89], [5.44, 8.82, 23.06], [6.26, 6.3, 23.07], [6.26, 11.34, 2.31], [5.45, 13.87, 2.31], [8.59, 12.07, 3.49], [7.81, 14.6, 3.49], [6.25, 12.79, 4.6], [5.47, 10.27, 4.61], [8.6, 13.53, 5.76], [7.81, 11.01, 5.77], [5.47, 11.72, 6.87], [6.26, 14.23, 6.86], [7.82, 12.47, 8.04], [8.6, 14.98, 8.03], [5.46, 13.18, 9.14], [6.28, 10.68, 9.1], [8.58, 11.37, 10.34], [7.82, 13.9, 10.34], [6.3, 12.16, 11.44], [5.42, 14.53, 11.44], [8.64, 12.77, 12.69], [7.78, 10.27, 12.69], [6.24, 12.08, 13.95], [5.45, 14.57, 13.96], [7.79, 13.86, 15.04], [8.57, 11.34, 15.05], [5.46, 13.15, 16.23], [6.25, 10.63, 16.25], [7.8, 12.44, 17.35], [8.59, 14.96, 17.35], [5.46, 11.71, 18.5], [6.24, 14.22, 18.51], [8.59, 13.52, 19.62], [7.8, 10.99, 19.62], [6.24, 12.78, 20.78], [5.46, 10.26, 20.78], [8.59, 12.06, 21.89], [7.8, 14.59, 21.89], [5.44, 13.86, 23.07], [6.26, 11.34, 23.07], [5.51, 8.04, 12.44]]}, "run_times": ["search for forms and paths on the learned potential PET-MAD, 21 runs (95 to 177 atoms): 3 to 1,724 s each on 8 vCPUs (AMD EPYC, Intel Xeon).", "search for forms and paths on the learned potential PET-MAD, 2 runs (175 to 177 atoms): 1,991 to 6,441 s each on 16 vCPUs (AMD EPYC).", "r²SCAN relaxations of forms, paths and saddles in the DFT code, 36 runs (175 to 177 atoms): 180 to 1,826 s each on 16 vCPUs (AMD EPYC, Intel Xeon).", "r²SCAN single point, with a search for lower electronic states, in the DFT code, 10 runs (175 to 176 atoms): 61 to 76 s each on one H100.", "PBEsol stresses of the perfect crystal, for its lattice, in the DFT code (2 atoms): 13 s on 16 vCPUs (AMD EPYC).", "PBEsol single point, with a search for lower electronic states, in the DFT code, 7 runs (175 to 177 atoms): 26 to 32 s each on one H100.", "RPBE stresses of the perfect crystal, for its lattice, in the DFT code (2 atoms): 13 s on 16 vCPUs (AMD EPYC).", "RPBE single point, with a search for lower electronic states, in the DFT code, 8 runs (175 to 177 atoms): 27 to 50 s each on one H100.", "r²SCAN single point, with a search for lower electronic states, in the DFT code, 4 runs (177 atoms): 1,277 to 3,511 s each on 16 vCPUs (AMD EPYC, Intel Xeon).", "r²SCAN single point, with a search for lower electronic states, in the DFT code (176 atoms): 61 s on one H200.", "PBEsol single point, with a search for lower electronic states, in the DFT code (176 atoms): 31 s on one H200.", "r²SCAN relaxations of forms, paths and saddles in the DFT code, 12 runs (95 to 97 atoms): 143 to 4,014 s each on 8 vCPUs (AMD EPYC, Intel Xeon).", "r²SCAN single point, with a search for lower electronic states, in the DFT code, 9 runs (95 to 97 atoms): 567 to 1,346 s each on 8 vCPUs (AMD EPYC, Intel Xeon).", "PBEsol single point, with a search for lower electronic states, in the DFT code, 6 runs (95 to 97 atoms): 238 to 523 s each on 8 vCPUs (AMD EPYC, AMD EPYC 9755).", "RPBE single point, with a search for lower electronic states, in the DFT code, 6 runs (95 to 97 atoms): 251 to 505 s each on 8 vCPUs (AMD EPYC, AMD EPYC 9755)."]}